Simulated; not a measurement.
{"formula": "SrCmIO6", "space_group": "P-31c", "property": "orbital make-up of the electronic states", "method": {"name": "r²SCAN, with Löwdin's projections of the states", "program": "our DFT code", "known_error": "In our tests on 61 crystals, our DFT code and VASP agreed within 0.05 eV on a centre and 1 point on a share nine times in ten, but another choice of orbitals often changes a share by 10 to 60% of itself, and typically moves a centre by 0.1 eV, or by 0.3 for an early metal's d and 0.7 for a metal's p."}, "notes": ["Our DFT code projects the states on free atoms' orbitals, made orthogonal by Löwdin's method, and our own script averages over energy, so counts and shares are approximate.", "A shell's centre is the mean energy of the middle 80% of its filled states, over all its element's atoms, and its marks are the means around their 10% and 90% points. Its count includes its share of the bonds, so a formally empty shell has one too.", "What a shell has below the lowest energy that is counted, as in the 2s bands of N, O and F, is left out, so its count can be short.", "Energies are from the valence-band top, and states are counted down to −12 eV. A shell may have gaps between its marks, so its centre is a mean and needn't be a level. Weight in a distant band can pull a mark far out, and the centre too.", "In reality the 5f states of Cm are much changed by spin–orbit coupling and by correlation, which are left out, so their figures are only a rough guide.", "The shares of the highest filled and the lowest empty state are means over any states that are degenerate with them. Those within 0.3 eV can differ, since a flatter band nearby can outweigh that state.", "The empty d shell of Sr is projected on for the shares, and not for the counts.", "The d shells of Sr and Cm are wide enough to take in part of the neighbours' states, so their weight in the filled states can be too high.", "These states are calculated without spin–orbit coupling, which would split I 5p.", "The remaining notes are on the crystal's structure and ground state.", "Nearly all the compounds of Cm from which the hull is built are copies of like elements' compounds, so a missing competing phase is likelier than usual.", "The gap in r²SCAN is typically 20 to 30% too narrow, by our tests.", "With spin–orbit coupling a gap in r²SCAN is usually too narrow, so it needn't be nearer the real one than the gap without.", "r²SCAN can choose the wrong magnetic order, or give one to a crystal that really has none."], "caution": "Some of these results are doubtful; see the notes after them.", "structure": {"cell": {"a": 5.764, "c": 9.795}, "sites": [["Sr", "2b", 0, 0, 0], ["Cm", "2c", "1/3", "2/3", 0.25], ["I", "2d", "2/3", "1/3", 0.25], ["O", "12i", 0.0598, 0.4001, 0.641]], "relaxed_in": "r²SCAN", "starting_structure": "a guess, made by putting other elements into another crystal's structure, with its cell estimated from like compounds, by learned potentials and a fit to DFT's volumes"}, "values": {"filled_shells": {"Cm 6d": {"electrons_per_atom": 1.1, "centre_eV": -3.51, "lower_mark_eV": -6.7, "upper_mark_eV": -1.6}, "Cm 5f": {"electrons_per_atom": 7.1, "centre_eV": -1.11, "lower_mark_eV": -2.4, "upper_mark_eV": -0.4}, "I 5p": {"electrons_per_atom": 1.4, "centre_eV": -6.68, "lower_mark_eV": -6.8, "upper_mark_eV": -6.5}, "O 2p": {"electrons_per_atom": 5.0, "centre_eV": -2.93, "lower_mark_eV": -6.1, "upper_mark_eV": -1.3}}, "shares_within_0.3_eV_of_the_valence_band_top_percent": {"Cm 5f": 55, "O 2p": 42, "Sr 4d": 1, "the rest": 2}, "shares_within_0.3_eV_of_the_conduction_band_bottom_percent": {"O 2p": 36, "Cm 6d": 7, "Cm 5f": 4, "the rest": 53}, "shares_of_the_highest_filled_state_percent": {"Cm 5f": 53, "O 2p": 44, "Sr 4d": 1, "the rest": 1}, "shares_of_the_lowest_empty_state_percent": {"O 2p": 31, "Cm 6d": 6, "Cm 5f": 3, "the rest": 60}}, "ground_state": {"method": "r²SCAN", "program": "our DFT code", "energy_above_hull_meV_per_atom": 27, "magnetic_order": "antiferromagnetic"}, "notes_on_the_results": {"notes": ["The rest of the states lies in shells that aren't named, such as most elements' outer s, or in no orbital, as between the atoms. At the conduction-band bottom it is so large that the named shells are a poor description. Most metals' empty p shells aren't projected on, so their neighbours' counts and shares take in part of that weight.", "The remaining notes are on the crystal's structure and ground state.", "The ground state's band edges weren't searched for again with spin–orbit coupling, so its gap with that may be too wide."]}, "run_times": {"this_property": ["Our DFT code, r²SCAN single point with density of states, 2 runs (36 atoms, 45 k-points, 360-point k-mesh for the density of states, spin-polarised): 8.8 to 9.9 min each on 16 vCPUs (Intel Xeon).", "Of these, the runs added for the analysis of the shells (methods run: r²SCAN) used 2.6 vCPU-hours.", "Of these, the runs added for the analysis of the band edges (methods run: r²SCAN) used 2.4 vCPU-hours.", "A calculation may also rest on runs that weren't added for it."]}}